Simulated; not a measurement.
{"material": "amorphous Si₇₀Al₁₈Y₁₂ oxide", "family": "silicate, aluminate and oxynitride glasses", "design": {"Al": 18, "Mg": 0, "Sr": 0, "La": 0, "Y": 12, "Sc": 0, "Ta": 0, "Ti": 0, "nitrogen": 0}, "nominal_atomic_percent": {"Si": 24.56, "Al": 6.32, "Y": 4.21, "O": 64.91}, "method": "One small cell of this glass, which a learned potential quenched from the melt. r²SCAN in the DFT code relaxed the atoms without spin, in a cell whose volume the potential had set, and HSE06 was run on the result. A gap lies between a cell's highest filled and lowest empty levels at Γ, so tail and defect states count. The formation energy is from the elements' crystals and O₂ and N₂ molecules, with no correction. The quench is many orders of magnitude faster than any real melt's, and the glass has no hydrogen or pores, so a deposited film may be denser or lighter. This composition may crystallise or unmix when it is really melted.", "check_against_measurements": "None of these values has been checked against measurements.", "atoms_in_the_cell": {"Al": 5, "O": 52, "Si": 20, "Y": 3}, "shows_crystalline_order": false, "formation_energy_ev_per_atom": -3.056, "r2scan_gap_ev": 5.456, "hse06_gap_ev": 6.569, "relaxation": {"converged": true, "steps": 6, "energy_change_ev": -0.085, "largest_force_left_ev_per_angstrom": 0.044}, "structure_from_the_learned_potential": {"cubic_cell_side_angstrom": 10.485, "positions_angstrom": {"Al": [[2.928, 5.523, 6.026], [8.522, 8.554, 5.953], [5.781, 8.019, 0.917], [10.011, 3.074, 4.602], [7.459, 10.11, 8.456]], "O": [[3.237, 2.028, 6.476], [1.146, 6.422, 2.553], [7.561, 8.482, 7.559], [3.435, 7.186, 6.158], [7.365, 0.816, 7.143], [10.009, 9.512, 6.855], [9.779, 7.334, 5.759], [2.711, 0.229, 2.118], [8.734, 4.029, 9.485], [3.424, 4.495, 7.336], [6.777, 8.149, 9.98], [7.368, 7.66, 4.737], [5.278, 6.396, 1.258], [0.686, 0.624, 8.568], [0.717, 8.422, 8.837], [7.343, 5.786, 2.789], [4.755, 1.318, 0.611], [4.506, 9.192, 0.932], [9.734, 4.788, 4.793], [0.751, 1.835, 0.498], [5.448, 9.065, 6.15], [9.604, 6.558, 9.722], [8.951, 10.0, 9.295], [6.769, 4.287, 0.736], [2.062, 0.436, 4.736], [6.867, 8.349, 2.321], [8.151, 10.016, 4.979], [8.626, 2.187, 5.152], [1.623, 6.275, 10.475], [0.286, 4.334, 1.099], [5.127, 7.41, 8.108], [7.355, 5.998, 8.47], [4.691, 2.342, 8.511], [5.777, 0.062, 8.94], [3.234, 9.424, 7.276], [1.273, 6.036, 6.173], [9.618, 5.234, 7.402], [5.173, 4.177, 2.781], [8.801, 2.587, 1.156], [2.713, 0.303, 10.039], [9.335, 7.655, 2.974], [2.165, 2.696, 8.918], [0.994, 2.786, 5.53], [1.192, 8.86, 3.509], [3.203, 2.634, 3.847], [6.981, 2.121, 9.847], [0.086, 2.525, 3.042], [2.778, 4.498, 1.877], [6.095, 1.035, 4.965], [0.328, 8.319, 0.945], [3.834, 9.193, 3.93], [3.362, 5.121, 4.438]], "Si": [[4.318, 8.239, 6.966], [2.498, 9.923, 3.491], [10.375, 2.8, 1.493], [3.306, 3.012, 7.848], [7.785, 7.279, 3.216], [1.504, 5.352, 1.372], [6.685, 7.447, 8.549], [10.278, 9.788, 8.439], [7.829, 3.282, 0.099], [1.55, 1.381, 9.677], [0.364, 7.83, 2.5], [6.094, 5.18, 1.895], [8.856, 5.456, 8.783], [3.687, 0.065, 0.825], [2.299, 2.031, 5.061], [5.524, 1.501, 9.688], [10.166, 5.76, 5.971], [3.616, 4.113, 3.241], [7.665, 0.995, 5.535], [0.467, 7.383, 10.095]], "Y": [[1.399, 8.412, 6.175], [4.922, 0.585, 6.832], [5.955, 9.431, 4.075]]}}, "structure_relaxed_by_dft": {"cubic_cell_side_angstrom": 10.485, "positions_angstrom": {"Al": [[2.941, 5.517, 6.028], [8.514, 8.553, 5.955], [5.777, 8.013, 0.924], [10.013, 3.066, 4.589], [7.462, 10.141, 8.468]], "O": [[3.242, 2.03, 6.464], [1.144, 6.407, 2.571], [7.557, 8.512, 7.567], [3.447, 7.183, 6.141], [7.355, 0.828, 7.142], [10.029, 9.503, 6.867], [9.782, 7.332, 5.761], [2.686, 0.226, 2.104], [8.724, 4.035, 9.465], [3.412, 4.493, 7.349], [6.769, 8.147, 9.98], [7.37, 7.649, 4.743], [5.261, 6.393, 1.269], [0.688, 0.632, 8.545], [0.709, 8.431, 8.877], [7.339, 5.77, 2.797], [4.73, 1.339, 0.616], [4.521, 9.215, 0.941], [9.763, 4.789, 4.776], [0.75, 1.82, 0.498], [5.452, 9.081, 6.151], [9.605, 6.553, 9.722], [8.955, 10.028, 9.306], [6.762, 4.307, 0.73], [2.065, 0.438, 4.72], [6.862, 8.327, 2.332], [8.139, 10.017, 5.004], [8.624, 2.195, 5.149], [1.626, 6.284, 0.014], [0.294, 4.332, 1.105], [5.132, 7.421, 8.094], [7.36, 6.011, 8.445], [4.68, 2.336, 8.504], [5.779, 0.081, 8.957], [3.231, 9.407, 7.259], [1.279, 6.054, 6.16], [9.632, 5.238, 7.388], [5.177, 4.164, 2.789], [8.8, 2.605, 1.147], [2.704, 0.284, 10.03], [9.335, 7.62, 3.001], [2.162, 2.694, 8.926], [1.009, 2.802, 5.511], [1.196, 8.85, 3.515], [3.205, 2.612, 3.819], [6.961, 2.137, 9.859], [0.09, 2.511, 3.027], [2.778, 4.49, 1.883], [6.107, 1.038, 4.963], [0.308, 8.31, 0.967], [3.833, 9.183, 3.923], [3.348, 5.088, 4.443]], "Si": [[4.325, 8.242, 6.952], [2.506, 9.918, 3.492], [10.379, 2.797, 1.484], [3.299, 3.004, 7.838], [7.776, 7.261, 3.222], [1.51, 5.35, 1.382], [6.689, 7.465, 8.54], [10.275, 9.79, 8.446], [7.823, 3.303, 0.092], [1.552, 1.376, 9.671], [0.36, 7.814, 2.516], [6.087, 5.181, 1.908], [8.858, 5.467, 8.763], [3.677, 0.07, 0.823], [2.301, 2.032, 5.046], [5.506, 1.516, 9.697], [10.17, 5.758, 5.954], [3.62, 4.1, 3.24], [7.673, 1.006, 5.538], [0.461, 7.377, 10.116]], "Y": [[1.405, 8.361, 6.17], [4.952, 0.603, 6.826], [5.981, 9.434, 4.087]]}}, "run_times": ["a learned potential's quench at 7 K/ps in LAMMPS, 4 melts to a run, 4 runs (399 atoms): 3,795 to 3,845 s each on 4 vCPUs (AMD EPYC).", "a learned potential's quench of 6 small cells in LAMMPS (80 atoms): 238 s on 4 vCPUs (AMD EPYC).", "r²SCAN relaxation, 6 runs (77 to 82 atoms): 35 to 85 s each on 16 vCPUs (AMD EPYC, Intel Xeon).", "r²SCAN single point, 6 runs (77 to 82 atoms): 7 to 32 s each on 16 vCPUs (AMD EPYC, Intel Xeon).", "HSE06 single point, 6 runs (77 to 82 atoms): 24 to 56 s each on 16 vCPUs (AMD EPYC)."]}